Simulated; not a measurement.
{"property": "nucleation of a metal on a surface: a small cluster, flat against heaped", "metal": "Fe", "atoms": 4, "substrate": "monolayer MoS₂", "series": ["Fe clusters on monolayer MoS₂, by the number of atoms", "Clusters of 4 atoms on monolayer MoS₂, by the metal", "Clusters of 4 Fe atoms, by the substrate"], "slab": "It's one free-standing layer. Its cell has 48 atoms.", "method": "Plane-wave PAW DFT in our DFT code, with a dipole correction, a 2×2 k-mesh and 0.03 eV of Gaussian smearing, from which the energies are extrapolated to none. r²SCAN+rVV10 (cutoff 510 eV) chose the structures. PBEsol (420 eV) and rev-vdW-DF2 (420 eV) relaxed those again wherever they give a value, with no wider search. Each of these has its own lattice constant. HSE06+D3(BJ) (420 eV) gives single points on r²SCAN+rVV10's structures. r²SCAN+rVV10 in VASP (600 eV) gives single points on r²SCAN+rVV10's structures, for which two starts of the spins were tried. In our DFT code each final energy had a search for lower electronic states with collinear spins, which doesn't try every magnetic order. There is no spin–orbit, zero-point or thermal term, and no vibrations were calculated. The free atom is in each method's lowest state, which needn't be the real atom's.", "search": "The learned potentials PET-MAD-S v1.6.0 and PET-OMat-S v1.0.0 (with D3) and a third one relaxed 470 random, grown and altered starts, and any that split or came within 4.3 Å of its periodic image was dropped. r²SCAN+rVV10 at 450 eV on a 1×1 k-mesh shifted off Γ began to relax 18 of their low structures, and went on with 7, of which 3 had the full settings. A potential also chose some of the relaxations' steps, but every structure here ends on DFT's own forces (at most 0.06 eV/Å, or 0.08 in the other relaxed methods).", "definitions": "A cluster is heaped if an atom sits on top of others, or stands over 1.2 Å above one and clearly further from the slab, so an upright one counts. Any other is called flat, and can be tilted, puckered or even three-dimensional. Either may be a saddle. One under which a bond of the slab has parted counts apart, as reacted. Reactions, alloying and defects weren't searched for. But for their difference, the energies are of the lower of flat and heaped, and a positive binding is a gain.", "known_errors": "This method missed our own marks against measurements. In r²SCAN+rVV10, dimers' binding on metals had a median error of 47% (0.09 eV; always guessing the measured median gives 34%), too strong in 6 of 14, with the right sign in 10 of 11 changes over 0.1 eV. Lone atoms' binding, nearly all on metals, had a median error of 26% (0.53 eV; always guessing the measured median gives 15%), too strong in 21 of 26, with the right sign in 48 of 62 changes over 0.1 eV. Whether the flat cluster of six is the lower gave the observed wetting in 50 of 59 pairs, and wrongly said 'wets' in 9 and 'does not wet' in 0, while guessing that metals alone are wetted gets 50. No nitride, silica or passivated face was among these. A search of twice the effort from another seed, on 25 random pairs of this sort, ended over 0.1 eV lower for 8 of 129 structures and as much higher for 1 (by at most 1.2 eV, or 11% of that one's binding against free atoms). It found 6 forms that the first hadn't, and missed 3. With a denser mesh (and a metal one layer thicker) or a wider sheet, the binding per atom of 12 clusters of four against free atoms moved by at most 0.09 eV (2%). Heaped less flat moved by at most 0.11 eV (10% of its mean size), but for one case whose new search missed the lowest heap, by 2.0 eV.", "doubts": ["Some of these results are doubtful; see the notes after them."], "note": "Its flat form's atoms differ in height by 1.1 Å, so that form isn't a level layer.", "energies_eV": {"heaped less flat, for the whole cluster (positive if flat is lower)": {"r²SCAN+rVV10": -0.78, "PBEsol": -1.13, "rev-vdW-DF2": -0.92, "HSE06+D3(BJ)": -0.24, "r²SCAN+rVV10 in VASP": -0.78}, "binding per atom, against lone adatoms": {"r²SCAN+rVV10": 0.69, "PBEsol": 0.75, "rev-vdW-DF2": 0.77, "HSE06+D3(BJ)": 0.63}, "binding of the last atom, against a lone adatom": {"r²SCAN+rVV10": 1.39, "PBEsol": 1.64, "rev-vdW-DF2": 1.65}, "energy per atom over the bulk metal": {"r²SCAN+rVV10": 2.13, "PBEsol": 2.03, "rev-vdW-DF2": 1.98}, "binding per atom, against free atoms": {"r²SCAN+rVV10": 2.76, "PBEsol": 3.62, "rev-vdW-DF2": 3.06, "HSE06+D3(BJ)": 1.81, "r²SCAN+rVV10 in VASP": 2.79}, "binding against two clusters, of 2 and 2 atoms": {"r²SCAN+rVV10": 2.13, "PBEsol": 1.72, "rev-vdW-DF2": 1.98, "HSE06+D3(BJ)": 1.64}}, "agreement_on_the_sign": {"heaped less flat, for the whole cluster (positive if flat is lower)": "all 4 methods agree", "binding per atom, against lone adatoms": "all 4 methods agree"}, "structures_in_r²SCAN+rVV10": {"surface_cell_ang": [[12.69, 0.0], [6.34, 10.99]], "flat": {"shape": "planar", "raised_atoms": 0, "distances_between_neighbours_ang": [2.3, 2.31, 2.31, 2.31, 2.34], "each_atom's_nearest_in_the_slab_ang": ["S 2.34", "S 2.26", "S 2.36", "S 2.22, S 2.22, S 2.24"], "heights_over_the_clean_slab's_highest_atom_but_H_ang": [2.33, 2.23, 2.34, 1.23], "largest_move_of_a_slab_atom_but_H_ang": 0.16, "bader_charge_e": 1.29, "atoms'_Hirshfeld_moments_muB": [3.2, 3.2, 3.2, 2.6], "moment_of_the_cell_muB": 12.0, "highest_filled_and_lowest_empty_level_on_the_mesh_from_the_vacuum_eV": [-4.25, -3.85], "binding_within_the_cluster_lifted_off_and_frozen_eV": 6.82, "binding_of_that_frozen_cluster_to_the_slab_eV": 3.43, "distance_to_its_periodic_image_ang": 9.7, "atoms_from_its_middle_ang": ["Fe -1.17 -0.09 0.30", "Fe -0.02 1.90 0.20", "Fe 1.17 -0.07 0.31", "Fe 0.02 -1.74 -0.80"], "nearest_slab_atoms_ang": ["S 1.68 -0.76 -1.90", "S -1.64 -0.76 -1.90", "S 0.02 -3.63 -2.00", "S 0.02 1.96 -2.06", "Mo 0.02 -1.72 -3.55"]}, "heaped": {"shape": "three-dimensional", "raised_atoms": 1, "distances_between_neighbours_ang": [2.34, 2.34, 2.35, 2.49, 2.5, 2.56], "each_atom's_nearest_in_the_slab_ang": ["S 2.17, S 2.19", "S 2.21, S 2.21", "S 3.64", "S 2.18, S 2.19"], "heights_over_the_clean_slab's_highest_atom_but_H_ang": [1.31, 1.38, 3.17, 1.32], "largest_move_of_a_slab_atom_but_H_ang": 0.11, "bader_charge_e": 1.63, "atoms'_Hirshfeld_moments_muB": [2.6, 2.7, 3.3, 2.6], "moment_of_the_cell_muB": 10.0, "highest_filled_and_lowest_empty_level_on_the_mesh_from_the_vacuum_eV": [-4.03, -3.74], "binding_within_the_cluster_lifted_off_and_frozen_eV": 7.5, "binding_of_that_frozen_cluster_to_the_slab_eV": 3.53, "distance_to_its_periodic_image_ang": 10.1, "atoms_from_its_middle_ang": ["Fe 1.28 0.69 -0.49", "Fe 0.00 -1.45 -0.41", "Fe 0.00 0.08 1.38", "Fe -1.28 0.69 -0.48"], "nearest_slab_atoms_ang": ["S 0.00 1.87 -1.78", "S 1.68 -1.03 -1.79", "S -1.69 -1.03 -1.79", "S 3.17 1.78 -1.72", "S -3.17 1.78 -1.72", "S 0.00 -3.70 -1.74", "Mo 1.64 0.87 -3.38", "Mo -1.64 0.87 -3.38", "Mo -0.01 -1.90 -3.36"]}}, "states_in_HSE06+D3(BJ)": {"flat": {"moment_of_the_cell_muB": 12.0, "highest_filled_and_lowest_empty_level_on_the_mesh_from_the_vacuum_eV": [-4.19, -3.55]}, "heaped": {"moment_of_the_cell_muB": 10.0, "highest_filled_and_lowest_empty_level_on_the_mesh_from_the_vacuum_eV": [-3.95, -3.26]}, "clean slab": {"band_edges_from_the_vacuum_on_a_3x3_mesh_through_Gamma_eV": [-6.38, -4.23]}, "D3's_part_of_heaped_less_flat_which_can_jump_with_coordination_eV": 0.19}, "lone_adatom": {"binding_against_the_free_atom_eV": {"r²SCAN+rVV10": 2.07, "PBEsol": 2.87, "rev-vdW-DF2": 2.28, "HSE06+D3(BJ)": 1.18}, "in_r²SCAN+rVV10": {"each_atom's_nearest_in_the_slab_ang": ["S 2.14, S 2.14, S 2.14"], "heights_over_the_clean_slab's_highest_atom_but_H_ang": [1.0], "largest_move_of_a_slab_atom_but_H_ang": 0.16, "bader_charge_e": 0.72, "atoms'_Hirshfeld_moments_muB": [2.4], "moment_of_the_cell_muB": 2.0, "highest_filled_and_lowest_empty_level_on_the_mesh_from_the_vacuum_eV": [-4.88, -3.93]}}, "free_atom's_unpaired_electrons": {"r²SCAN+rVV10": 4.0, "PBEsol": 4.0, "rev-vdW-DF2": 4.0, "HSE06+D3(BJ)": 4.0, "r²SCAN+rVV10 in VASP": 4.0}, "bulk_metal_cohesive_energy_eV": {"r²SCAN+rVV10": 4.88, "PBEsol": 5.66, "rev-vdW-DF2": 5.03}, "clean_slab_in_r²SCAN+rVV10": {"band_edges_from_the_vacuum_on_a_3x3_mesh_through_Gamma_eV": [-6.16, -4.39]}, "other_runs": "Those of the lone adatom, the clean slab and the other references are in this pair's record of two atoms, and each smaller cluster's in its own.", "notes_on_the_results": {"doubts": ["With 2 and 3 Fe a reacted structure lies lower in r²SCAN+rVV10, so the intact ones that the energies use are only metastable."]}, "run_times": ["relaxations with a learned potential, and not DFT, 5 runs (52 atoms): 1 to 17 s each on one shared H100.", "search for a cluster's structures on the learned potential PET-MAD-S v1.6.0 (52 atoms): 308 s on 8 vCPUs (AMD EPYC).", "search for a cluster's structures on the learned potential PET-OMat-S v1.0.0 (52 atoms): 191 s on 8 vCPUs (Intel Xeon).", "r²SCAN+rVV10 points of a first look at a cluster, in our DFT code, 10 runs (52 atoms): 83 to 266 s each on 8 vCPUs (AMD EPYC 9755, Intel Xeon).", "r²SCAN+rVV10 points of a first look at a cluster (first steps chosen on PET-MAD-S v1.6.0, corrected to them), in our DFT code, 3 runs (52 atoms): 172 to 270 s each on 8 vCPUs (AMD EPYC 9755, Intel Xeon).", "r²SCAN+rVV10 points of a first look at a cluster (first steps chosen on PET-OMat-S v1.0.0, corrected to them), in our DFT code, 5 runs (52 atoms): 120 to 213 s each on 8 vCPUs (AMD EPYC 9755).", "r²SCAN+rVV10 points that relax a cluster, in our DFT code, 4 runs (52 atoms): 243 to 1,445 s each on 8 vCPUs (AMD EPYC 9755).", "r²SCAN+rVV10 points that relax a cluster (first steps chosen on PET-OMat-S v1.0.0, corrected to them), in our DFT code, 3 runs (52 atoms): 152 to 1,373 s each on 8 vCPUs (AMD EPYC 9755).", "r²SCAN+rVV10 points that relax a cluster, with the search for lower states, in our DFT code, 2 runs (52 atoms): 513 to 606 s each on 16 vCPUs (AMD EPYC).", "r²SCAN+rVV10 points that relax a cluster, with the search for lower states (first steps chosen on PET-OMat-S v1.0.0, corrected to them), in our DFT code (52 atoms): 1,262 s on 16 vCPUs (Intel Xeon).", "PBEsol points that relax a cluster, with the search for lower states, in our DFT code, 2 runs (52 atoms): 408 to 419 s each on 16 vCPUs (Intel Xeon).", "rev-vdW-DF2 points that relax a cluster, with the search for lower states, in our DFT code, 2 runs (52 atoms): 258 to 691 s each on 16 vCPUs (AMD EPYC, Intel Xeon).", "HSE06+D3(BJ) single point of a cluster on its slab, with the search for lower states, in our DFT code, 2 runs (52 atoms): 2,938 to 4,551 s each on 32 vCPUs (Intel Xeon).", "r²SCAN+rVV10 single points of a cluster lifted off its slab, with the search for lower states, in our DFT code, 2 runs (4 atoms): 471 to 736 s each on 8 vCPUs (AMD EPYC 9755)."]}